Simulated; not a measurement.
{"material": "I-4 ZnGa₂Se₄(100) on P-4m2 AlInP₂(001) [zincblende (100)]", "family": "junctions of semiconductors and insulators", "design": {"substrate": "AlInP2", "film": "ZnGa2Se4", "fit": 1}, "method": "One abrupt interface between two stoichiometric slabs in vacuum, at 0 K, with the film strained to the substrate. Indices are on the axes of each space group's standard setting. Each crystal was relaxed beforehand in r²SCAN+rVV10 in VASP. The learned potential PET-MAD ranked its faces and endings, and with D3 chose the arrangement, and but for magnetic metals and some other magnets set the film's thinning and inner displacements and each slab's far face, which DFT holds as they are. r²SCAN+rVV10 in our DFT code (PAW, 480 eV, dipole correction) relaxed up to 6 Å on each side of the interface, and the same atoms of each slab alone, for up to three pairs of endings. The values are those of the pair with the highest work of separation less the cost of its two cuts, which is the potential's less what the bare slabs gain in DFT. Band edges are those of the unstrained bulk crystals in HSE06, plus any spin–orbit shift from r²SCAN in VASP, lined up by the atoms' potentials in each slab's middle, and followed to the interface along any field there.", "check_against_measurements": {"summary": "The valence offsets were compared with published measurements on 103 pairs, whatever face was measured, and the conduction offsets on 40, many of them derived from measured gaps. They were 0.91 and 0.93 eV off (root mean square). Half of the valence offsets were within 0.38 eV, but 19 missed by over 1 eV, and the worst by 3.9 eV. Sorted afterwards, those with a face that is said to be made neutral by a partly filled plane, or with a warning of a field, did no better than predicting no change, and those with a gap of over 6 eV were about 1.2 eV off. The work and the dipole are unchecked. About a fifth of the library was added after this comparison: most of its magnets, ordered alloys and semimetals, every crystal of over 24 atoms, and those with Pr, Nd or a noble gas.", "properties": {"valence offset": {"bar": "missed, with a mean error in a change of 0.92 eV, against a bar of 0.35 and 1.76 for predicting no change", "least_change_taken_as_resolved": "0.95 eV"}, "conduction offset": {"bar": "missed, with a mean error in a change of 0.70 eV, against a bar of 0.35 and 1.42 for predicting no change", "least_change_taken_as_resolved": "0.95 eV"}}}, "warnings": ["Under this face, AlInP₂'s ordered cell has planes with unlike shares of In and Al, where a random alloy's are alike. So its bare levels and the values belong to this ordering and ending, and needn't be the alloy's.", "AlInP₂ is a small ordered cell, which stands for a crystal whose mixed atoms are usually disordered. Its gap and band edges may differ from a random one's by a few tenths of an eV.", "Nothing tests how far the two crystals would react in time, or whether this interface could be grown. Other faces, endings or oxygen contents can give very different values."], "caution": "Some of these results are doubtful; see the notes after them.", "substrate": {"formula": "AlInP2", "space_group": "P-4m2", "lattice_lengths_A": [4.0, 4.0, 5.688], "face": "(001)", "cells_in_the_ending": 2, "outer_planes_before_relaxing": "In, P₂ at 1.5 Å, Al₂ at 2.8 Å", "on_the_relaxed_bare_face": "each element's outermost atom lies at a depth of 0.0 Å for In, 0.4 Å for P and 1.7 Å for Al", "hse06_gap_eV": 2.19, "r2scan_rvv10_gap_without_spin_orbit_coupling_eV": 1.84, "spin_orbit_coupling_included": true, "bare_ionisation_energy_eV": 5.23, "bare_electron_affinity_eV": 3.05}, "film": {"formula": "ZnGa2Se4", "space_group": "I-4", "lattice_lengths_A": [5.533, 5.533, 10.876], "face": "(100)", "cells_in_the_ending": 1, "outer_planes_before_relaxing": "Se₂, ZnGa₂ at 1.5 Å, Se₄ at 2.9 Å (the cut goes through a plane of Se₄, and leaves it partly filled, with Se₂)", "on_the_relaxed_bare_face": "each element's outermost atom lies at a depth of 0.0 Å for Se, 1.3 Å for Ga and 1.8 Å for Zn", "note": "The lattice lengths are the unstrained crystal's, and the bare levels the strained film's.", "hse06_gap_eV": 2.43, "r2scan_rvv10_gap_without_spin_orbit_coupling_eV": 2.05, "spin_orbit_coupling_included": true, "bare_ionisation_energy_eV": 6.77, "bare_electron_affinity_eV": 4.34}, "fit": "1 cell of ZnGa₂Se₄(100) on 4 of AlInP₂(001), with [010] along [110], in 64.0 Å² and 113 atoms; the film is strained by +4.0% and +2.2% in the plane and −3.1% along its normal", "values": {"valence_offset_eV": -0.23, "conduction_offset_eV": 0.01, "work_of_separation_J_per_m2": 0.54, "shortest_distance_across_A": 2.3, "interface_dipole_eV": 1.31, "alignment": "between types I and II, as the two conduction edges are nearly level"}, "standard_errors": {}, "definitions": {"valence_offset_eV": "The film's valence edge less the substrate's.", "conduction_offset_eV": "The film's conduction edge less the substrate's.", "work_of_separation_J_per_m2": "The energy to part the interface into two relaxed slabs, with the film still strained.", "shortest_distance_across_A": "The shortest distance between an atom of the substrate and one of the film.", "interface_dipole_eV": "How far joining raises the film's levels against the substrate's, from where a common vacuum level puts them."}, "search": ["the learned potential PET-MAD, with D3's dispersion, relaxed 32 placings, and has a work of separation of 0.50 J/m² for this one", "AlInP₂(001) is made neutral by a partly filled outer plane, and ends, before relaxing and in 2 cells of its face, in In, P₂ at 1.5 Å, Al₂ at 2.8 Å", "ZnGa₂Se₄ ends, before relaxing and in one cell of its face, in Se₂, ZnGa₂ at 1.5 Å, Se₄ at 2.9 Å (the cut goes through a plane of Se₄, and leaves it partly filled, with Se₂)", "AlInP₂'s indices are on its ordered cell's axes, and its (001) is the (100) face of its parent zincblende"], "other_endings": [], "bonding": "shortest distance across 2.30 Å (Zn–P, the film's atom first); contacts within 1.17 times their covalent radii and 0.7 Å of both atoms' shortest: Zn–P 1.6 per nm² at 2.30 Å, Se–P 1.6 per nm² at 2.37 Å, Ga–In 1.6 per nm² at 2.66 Å, Se–In 3.1 per nm² at 2.74–2.95 Å", "structure": {"cell_A": [[4.0, 4.0, 0.0], [-7.999, 7.999, 0.0], [0.0, 0.0, 53.76]], "symbols": "In P P Al Al P P In In P P Al Al P P In In P P Al Al P P In In P P Al Al P P In In P P Al Al P P In In P P Al Al P P In In P P Al Al P P In In P P Al Al P P In Se Se Zn Ga Ga Se Se Se Se Zn Ga Ga Se Se Se Se Zn Ga Ga Se Se Se Se Zn Ga Ga Se Se Se Se Zn Ga Ga Se Se Se Se Zn Ga Ga Se Se Se Se Zn Ga Ga Se Se", "substrate_atoms": 64, "positions_from_the_learned_potential_A": [[-0.0, 0.01, 6.5], [-0.0, 5.65, 6.8], [-0.0, 2.36, 6.8], [2.0, 2.0, 8.16], [2.0, 6.0, 8.16], [2.02, 4.0, 9.48], [-2.02, 4.0, 9.48], [0.0, 0.0, 11.03], [0.0, 4.0, 11.03], [-0.0, 6.0, 12.58], [0.0, 2.0, 12.58], [2.0, 2.0, 13.87], [2.0, 6.0, 13.87], [2.0, 4.0, 15.16], [-2.0, 4.0, 15.16], [0.0, 0.0, 16.71], [0.0, 4.0, 16.71], [-0.0, 6.0, 18.26], [0.0, 2.0, 18.26], [2.0, 2.0, 19.56], [2.0, 6.0, 19.56], [2.0, 4.0, 20.85], [-2.0, 4.0, 20.85], [-7.98, 7.98, 22.44], [-0.01, 4.02, 22.37], [-0.02, 5.96, 23.98], [0.01, 2.05, 23.9], [1.98, 2.07, 25.26], [2.05, 5.87, 25.23], [2.4, 4.01, 26.68], [-2.19, 3.92, 26.46], [0.09, 4.28, 27.29], [-4.0, 4.01, 6.5], [-4.0, 9.65, 6.8], [-4.0, 6.36, 6.8], [-2.0, 6.0, 8.16], [-2.0, 10.0, 8.16], [-1.98, 8.0, 9.48], [-6.02, 8.0, 9.48], [-4.0, 4.0, 11.03], [-4.0, 8.0, 11.03], [-4.0, 10.0, 12.58], [-4.0, 6.0, 12.58], [-2.0, 6.0, 13.87], [-2.0, 10.0, 13.87], [-2.0, 8.0, 15.16], [-6.0, 8.0, 15.16], [-4.0, 4.0, 16.71], [-4.0, 8.0, 16.71], [-4.0, 10.0, 18.26], [-4.0, 6.0, 18.26], [-2.0, 6.0, 19.56], [-2.0, 10.0, 19.56], [-2.0, 8.0, 20.85], [-6.0, 8.0, 20.85], [-0.01, 7.96, 22.41], [-4.0, 8.05, 22.41], [-3.94, 9.99, 24.04], [-4.06, 6.0, 23.89], [-2.11, 5.95, 25.16], [-5.9, 6.16, 25.37], [-2.15, 7.9, 26.53], [-6.34, 8.16, 26.56], [-4.29, 8.74, 27.84], [-2.68, 4.29, 47.26], [-2.77, 8.24, 47.16], [-2.83, 2.85, 45.46], [-2.63, 9.68, 45.37], [-2.7, 6.19, 45.92], [-4.78, 10.32, 44.52], [-0.65, 2.25, 44.47], [-4.63, 6.22, 44.27], [-0.83, 6.29, 44.27], [-4.78, 8.31, 43.03], [-0.69, 4.23, 43.04], [3.27, 4.28, 43.03], [-2.77, 4.27, 41.78], [-2.65, 8.26, 41.75], [1.27, 4.15, 41.63], [-6.75, 8.32, 41.6], [1.26, 6.27, 40.36], [-2.71, 10.24, 40.35], [-2.73, 6.25, 40.35], [-4.79, 10.28, 39.1], [-0.64, 2.25, 39.07], [-4.73, 6.15, 38.95], [-0.75, 6.33, 38.92], [-4.74, 8.27, 37.68], [-0.71, 4.24, 37.67], [3.27, 4.26, 37.67], [-2.79, 4.28, 36.42], [-2.64, 8.25, 36.39], [1.27, 4.15, 36.27], [-6.75, 8.32, 36.24], [1.26, 6.27, 35.0], [-2.71, 10.24, 34.99], [-2.73, 6.25, 34.99], [-4.84, 10.37, 33.76], [-0.64, 2.19, 33.69], [-4.73, 6.19, 33.61], [-0.73, 6.24, 33.55], [-4.94, 8.33, 32.4], [-0.5, 4.15, 32.29], [3.19, 4.27, 32.21], [-2.56, 4.22, 30.95], [-2.62, 8.44, 31.54], [1.29, 4.24, 30.75], [-6.83, 8.29, 30.77], [-3.12, 4.12, 28.57], [-2.94, 10.08, 29.72], [-2.71, 6.49, 30.29], [-4.57, 6.21, 28.81], [-1.06, 6.76, 28.3]], "relaxed_positions_A": [[-0.0, 0.01, 6.5], [-0.0, 5.65, 6.8], [-0.0, 2.36, 6.8], [2.0, 2.0, 8.16], [2.0, 6.0, 8.16], [2.02, 4.0, 9.48], [-2.02, 4.0, 9.48], [0.0, 0.0, 11.03], [0.0, 4.0, 11.03], [0.0, 6.0, 12.58], [0.0, 2.0, 12.58], [2.0, 2.0, 13.87], [2.0, 6.0, 13.87], [2.0, 4.0, 15.16], [-2.0, 4.0, 15.16], [0.0, 0.0, 16.71], [0.0, 4.0, 16.71], [0.0, 6.0, 18.26], [0.0, 2.0, 18.26], [2.0, 2.0, 19.56], [2.0, 6.0, 19.56], [2.0, 4.0, 20.85], [-2.0, 4.0, 20.85], [-7.98, 7.98, 22.43], [-0.01, 4.01, 22.37], [-0.01, 5.97, 23.98], [0.0, 2.04, 23.9], [1.98, 2.06, 25.25], [2.04, 5.86, 25.23], [2.41, 4.0, 26.68], [-2.18, 3.9, 26.46], [0.09, 4.23, 27.32], [-4.0, 4.01, 6.5], [-4.0, 9.65, 6.8], [-4.0, 6.36, 6.8], [-2.0, 6.0, 8.16], [-2.0, 10.0, 8.16], [-1.98, 8.0, 9.48], [-6.02, 8.0, 9.48], [-4.0, 4.0, 11.03], [-4.0, 8.0, 11.03], [-4.0, 10.0, 12.58], [-4.0, 6.0, 12.58], [-2.0, 6.0, 13.87], [-2.0, 10.0, 13.87], [-2.0, 8.0, 15.16], [-6.0, 8.0, 15.16], [-4.0, 4.0, 16.71], [-4.0, 8.0, 16.71], [-4.0, 10.0, 18.26], [-4.0, 6.0, 18.26], [-2.0, 6.0, 19.56], [-2.0, 10.0, 19.56], [-2.0, 8.0, 20.85], [-6.0, 8.0, 20.85], [-0.01, 7.96, 22.4], [-4.0, 8.04, 22.41], [-3.93, 9.99, 24.03], [-4.04, 6.0, 23.9], [-2.09, 5.95, 25.17], [-5.9, 6.19, 25.37], [-2.15, 7.89, 26.55], [-6.35, 8.17, 26.57], [-4.29, 8.78, 27.84], [-2.68, 4.29, 47.25], [-2.77, 8.24, 47.15], [-2.83, 2.84, 45.45], [-2.62, 9.67, 45.36], [-2.7, 6.18, 45.92], [-4.78, 10.32, 44.51], [-0.65, 2.25, 44.47], [-4.63, 6.22, 44.27], [-0.83, 6.29, 44.26], [-4.78, 8.31, 43.03], [-0.68, 4.23, 43.04], [3.27, 4.28, 43.03], [-2.77, 4.27, 41.77], [-2.65, 8.26, 41.74], [1.27, 4.15, 41.62], [-6.75, 8.32, 41.6], [1.26, 6.27, 40.35], [-2.71, 10.24, 40.34], [-2.73, 6.25, 40.34], [-4.79, 10.28, 39.1], [-0.64, 2.25, 39.06], [-4.73, 6.15, 38.94], [-0.75, 6.32, 38.92], [-4.74, 8.27, 37.67], [-0.71, 4.24, 37.67], [3.27, 4.25, 37.66], [-2.79, 4.28, 36.42], [-2.64, 8.25, 36.38], [1.27, 4.15, 36.26], [-6.75, 8.32, 36.24], [1.26, 6.27, 34.99], [-2.71, 10.24, 34.99], [-2.73, 6.25, 34.98], [-4.84, 10.37, 33.77], [-0.63, 2.19, 33.7], [-4.72, 6.19, 33.61], [-0.74, 6.24, 33.55], [-4.93, 8.33, 32.39], [-0.52, 4.15, 32.29], [3.2, 4.26, 32.21], [-2.57, 4.22, 30.96], [-2.62, 8.45, 31.53], [1.29, 4.25, 30.76], [-6.83, 8.3, 30.77], [-3.12, 4.13, 28.55], [-2.93, 10.08, 29.72], [-2.73, 6.48, 30.29], [-4.57, 6.23, 28.8], [-1.07, 6.76, 28.32]], "largest_force_eV_per_A": 0.021}, "notes_on_the_results": {"known_limit": "Our DFT code often warns that a k-mesh, which is shifted off Γ, lacks the crystal's symmetry. For 107 bulk crystals with that warning, the HSE06 gaps were within 0.1 eV of VASP's. Its effect on the slabs is untested. ", "warnings": ["AlInP₂'s bare levels, and so the dipole, are those of its partly filled plane, and may be far from a real surface's. So may the line-up, where the crystals hardly bond.", "ZnGa₂Se₄'s bare levels, and so the dipole, are those of its partly filled plane, and may be far from a real surface's. So may the line-up, where the crystals hardly bond.", "The joined cell has rearranged, moving an atom of Zn in ZnGa₂Se₄ by 2.2 Å, and another search could end elsewhere."]}, "run_times": ["structure search with the learned potential PET-MAD and D3 (113 atoms): 236 s on 16 vCPUs (AMD EPYC).", "r²SCAN+rVV10 potentials and edges of a bulk crystal in our DFT code, 2 runs (4 to 7 atoms): 5 to 11 s each on 16 vCPUs (AMD EPYC).", "HSE06 band edges of a bulk crystal in our DFT code, 2 runs (4 to 7 atoms): 7 to 11 s each on 16 vCPUs (AMD EPYC).", "r²SCAN+rVV10 relaxation of a slab in our DFT code, 3 runs (49 to 113 atoms): 50 to 206 s each on 16 vCPUs (Intel Xeon).", "r²SCAN+rVV10 single point of a slab in our DFT code, 3 runs (49 to 113 atoms): 32 to 109 s each on 16 vCPUs (Intel Xeon)."]}